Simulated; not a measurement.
{"material": "Fm-3m Mg₂Si(110) on Fm-3m MgO(100)", "family": "junctions of semiconductors and insulators", "design": {"substrate": "MgO", "film": "Mg2Si", "fit": 1}, "method": "One abrupt interface between two stoichiometric slabs in vacuum, at 0 K, with the film strained to the substrate. Indices are on the axes of each space group's standard setting. Each crystal was relaxed beforehand in r²SCAN+rVV10 in VASP. The learned potential PET-MAD ranked its faces and endings, and with D3 chose the arrangement, and but for magnetic metals and some other magnets set the film's thinning and inner displacements and each slab's far face, which DFT holds as they are. r²SCAN+rVV10 in our DFT code (PAW, 480 eV, dipole correction) relaxed up to 6 Å on each side of the interface, and the same atoms of each slab alone, for up to three pairs of endings. The values are those of the pair with the highest work of separation less the cost of its two cuts, which is the potential's less what the bare slabs gain in DFT. Band edges are those of the unstrained bulk crystals in HSE06, plus any spin–orbit shift from r²SCAN in VASP, lined up by the atoms' potentials in each slab's middle, and followed to the interface along any field there.", "check_against_measurements": {"summary": "The valence offsets were compared with published measurements on 103 pairs, whatever face was measured, and the conduction offsets on 40, many of them derived from measured gaps. They were 0.91 and 0.93 eV off (root mean square). Half of the valence offsets were within 0.38 eV, but 19 missed by over 1 eV, and the worst by 3.9 eV. Sorted afterwards, those with a face that is said to be made neutral by a partly filled plane, or with a warning of a field, did no better than predicting no change, and those with a gap of over 6 eV were about 1.2 eV off. The work and the dipole are unchecked. About a fifth of the library was added after this comparison: most of its magnets, ordered alloys and semimetals, every crystal of over 24 atoms, and those with Pr, Nd or a noble gas.", "properties": {"valence offset": {"bar": "missed, with a mean error in a change of 0.92 eV, against a bar of 0.35 and 1.76 for predicting no change", "least_change_taken_as_resolved": "0.95 eV"}, "conduction offset": {"bar": "missed, with a mean error in a change of 0.70 eV, against a bar of 0.35 and 1.42 for predicting no change", "least_change_taken_as_resolved": "0.95 eV"}}}, "known_limit": "Our DFT code often warns that a k-mesh, which is shifted off Γ, lacks the crystal's symmetry. For 107 bulk crystals with that warning, the HSE06 gaps were within 0.1 eV of VASP's. Its effect on the slabs is untested.", "warnings": ["Nothing tests how far the two crystals would react in time, or whether this interface could be grown. Other faces, endings or oxygen contents can give very different values."], "substrate": {"formula": "MgO", "space_group": "Fm-3m", "lattice_lengths_A": [4.185, 4.185, 4.185], "face": "(100)", "cells_in_the_ending": 1, "outer_planes_before_relaxing": "MgO, MgO at 2.1 Å", "on_the_relaxed_bare_face": "each element's outermost atom lies at a depth of 0.0 Å for O and 0.0 Å for Mg", "hse06_gap_eV": 6.69, "r2scan_rvv10_gap_without_spin_orbit_coupling_eV": 5.78, "spin_orbit_coupling_included": false, "bare_ionisation_energy_eV": 6.3, "bare_electron_affinity_eV": -0.39}, "film": {"formula": "Mg2Si", "space_group": "Fm-3m", "lattice_lengths_A": [6.322, 6.322, 6.322], "face": "(110)", "cells_in_the_ending": 1, "outer_planes_before_relaxing": "Mg₂Si, Mg₂Si at 2.2 Å", "on_the_relaxed_bare_face": "each element's outermost atom lies at a depth of 0.0 Å for Si and 0.1 Å for Mg", "note": "The lattice lengths are the unstrained crystal's, and the bare levels the strained film's.", "hse06_gap_eV": 0.54, "r2scan_rvv10_gap_without_spin_orbit_coupling_eV": 0.4, "spin_orbit_coupling_included": false, "bare_ionisation_energy_eV": 4.23, "bare_electron_affinity_eV": 3.69}, "fit": "3 cells of Mg₂Si(110) on 10 of MgO(100), with [001] along [01-3], in 87.6 Å² and 270 atoms; the film is strained by +4.7% and −1.3% in the plane and −0.5% along its normal", "values": {"valence_offset_eV": 3.33, "conduction_offset_eV": -2.82, "work_of_separation_J_per_m2": 0.49, "shortest_distance_across_A": 2.1, "interface_dipole_eV": 1.26, "alignment": "straddling (type I), with the lower conduction edge in Mg₂Si and the higher valence edge in Mg₂Si"}, "standard_errors": {}, "definitions": {"valence_offset_eV": "The film's valence edge less the substrate's.", "conduction_offset_eV": "The film's conduction edge less the substrate's.", "work_of_separation_J_per_m2": "The energy to part the interface into two relaxed slabs, with the film still strained.", "shortest_distance_across_A": "The shortest distance between an atom of the substrate and one of the film.", "interface_dipole_eV": "How far joining raises the film's levels against the substrate's, from where a common vacuum level puts them."}, "search": ["the learned potential PET-MAD, with D3's dispersion, relaxed 32 placings, and has a work of separation of 0.53 J/m² for this one", "MgO ends, before relaxing and in one cell of its face, in MgO, MgO at 2.1 Å", "Mg₂Si ends, before relaxing and in one cell of its face, in Mg₂Si, Mg₂Si at 2.2 Å"], "other_endings": [], "bonding": "shortest distance across 2.10 Å (Mg–O, the film's atom first); contacts within 1.17 times their covalent radii and 0.7 Å of both atoms' shortest: Mg–O 2.3 per nm² at 2.10 Å, Mg–Mg 2.3 per nm² at 3.26–3.27 Å", "structure": {"cell_A": [[2.959, 5.918, 0.0], [-11.836, 5.918, 0.0], [0.0, 0.0, 53.76]], "symbols": "Mg O Mg O Mg O Mg O Mg O Mg O Mg O Mg O Mg O Mg O Mg O Mg O Mg O Mg O Mg O Mg O Mg O Mg O Mg O Mg O Mg O Mg O Mg O Mg O Mg O Mg O Mg O Mg O Mg O Mg O Mg O Mg O Mg O Mg O Mg O Mg O Mg O Mg O Mg O Mg O Mg O Mg O Mg O Mg O Mg O Mg O Mg O Mg O Mg O Mg O Mg O Mg O Mg O Mg O Mg O Mg O Mg O Mg O Mg O Mg O Mg O Mg O Mg O Mg O Mg O Mg O Mg O Mg O Mg O Mg O Mg O Mg O Mg O Mg O Mg O Mg O Mg O Mg O Mg O Mg O Mg O Mg O Mg O Mg O Mg O Mg O Mg O Mg O Mg O Mg O Mg Mg Si Mg Mg Si Mg Mg Si Mg Mg Si Mg Mg Si Mg Mg Si Mg Mg Si Mg Mg Si Mg Mg Si Mg Mg Si Mg Mg Si Mg Mg Si Mg Mg Si Mg Mg Si Mg Mg Si Mg Mg Si Mg Mg Si Mg Mg Si Mg Mg Si Mg Mg Si Mg Mg Si Mg Mg Si Mg Mg Si Mg Mg Si Mg Mg Si Mg Mg Si Mg Mg Si Mg Mg Si Mg Mg Si Mg Mg Si", "substrate_atoms": 180, "positions_from_the_learned_potential_A": [[-8.88, 5.92, 7.1], [-7.4, 7.4, 7.09], [-7.4, 7.4, 9.19], [-8.88, 5.92, 9.21], [-5.92, 8.88, 11.29], [-7.4, 7.4, 11.3], [-7.4, 7.4, 13.39], [-8.88, 8.88, 13.39], [-8.88, 5.92, 15.48], [-7.4, 7.4, 15.48], [-7.4, 7.4, 17.57], [-5.92, 5.92, 17.57], [-8.87, 5.92, 19.67], [-7.4, 7.4, 19.65], [-7.4, 7.4, 21.76], [-8.89, 5.9, 21.76], [-8.8, 5.95, 23.98], [-7.37, 7.44, 23.81], [-8.88, 8.88, 7.1], [-7.4, 10.36, 7.09], [-7.4, 10.36, 9.19], [-8.88, 8.88, 9.21], [-8.88, 5.92, 11.29], [-7.4, 10.36, 11.3], [-7.4, 10.36, 13.39], [2.96, 5.92, 13.39], [-8.88, 8.88, 15.48], [-7.4, 10.36, 15.48], [-7.4, 10.36, 17.57], [-5.92, 8.88, 17.57], [-8.88, 8.88, 19.67], [-7.4, 10.36, 19.65], [-7.39, 10.38, 21.72], [-8.85, 8.91, 21.76], [-8.88, 8.88, 23.84], [-7.43, 10.36, 24.29], [-2.96, 8.88, 7.1], [-4.44, 4.44, 7.09], [-4.44, 4.44, 9.19], [-2.96, 8.88, 9.21], [-2.96, 5.92, 11.29], [-4.44, 4.44, 11.3], [-4.44, 4.44, 13.39], [-5.92, 5.92, 13.39], [-2.96, 8.88, 15.48], [-4.44, 4.44, 15.48], [-4.44, 4.44, 17.57], [-2.96, 2.96, 17.57], [-2.96, 8.88, 19.67], [-4.44, 4.44, 19.65], [-4.43, 4.44, 21.75], [-2.96, 8.86, 21.72], [-5.89, 2.97, 23.84], [-4.44, 4.47, 23.76], [-5.92, 5.92, 7.1], [-4.44, 7.4, 7.09], [-4.44, 7.4, 9.19], [-5.92, 5.92, 9.21], [-2.96, 8.88, 11.29], [-4.44, 7.4, 11.3], [-4.44, 7.4, 13.39], [-5.92, 8.88, 13.39], [-5.92, 5.92, 15.48], [-4.44, 7.4, 15.48], [-4.44, 7.4, 17.57], [-2.96, 5.92, 17.57], [-5.92, 5.92, 19.67], [-4.44, 7.4, 19.66], [-4.44, 7.4, 21.77], [-5.92, 5.94, 21.73], [-5.94, 5.9, 23.84], [-4.44, 7.4, 23.91], [-5.92, 8.88, 7.1], [-7.4, 4.44, 7.09], [-7.4, 4.44, 9.19], [-5.92, 8.88, 9.21], [-5.92, 5.92, 11.29], [-7.4, 4.44, 11.3], [-7.4, 4.44, 13.39], [-8.88, 5.92, 13.39], [-5.92, 8.88, 15.48], [-7.4, 4.44, 15.48], [-7.4, 4.44, 17.57], [-2.96, 8.88, 17.57], [-5.92, 8.88, 19.67], [-7.4, 4.44, 19.65], [-7.4, 4.44, 21.75], [-5.94, 8.9, 21.76], [-5.89, 8.87, 23.89], [-7.39, 4.41, 23.76], [-2.96, 2.96, 7.1], [-1.48, 4.44, 7.09], [-1.48, 4.44, 9.19], [-2.96, 2.96, 9.21], [-0.0, 5.92, 11.29], [-1.48, 4.44, 11.3], [-1.48, 4.44, 13.39], [-2.96, 5.92, 13.39], [-2.96, 2.96, 15.48], [-1.48, 4.44, 15.48], [-1.48, 4.44, 17.57], [-0.0, 2.96, 17.57], [-2.96, 2.95, 19.67], [-1.48, 4.43, 19.65], [-1.48, 4.42, 21.71], [-2.94, 2.98, 21.75], [-3.03, 2.93, 23.99], [-1.44, 4.44, 24.3], [-2.96, 5.92, 7.1], [-1.48, 7.4, 7.09], [-1.48, 7.4, 9.19], [-2.96, 5.92, 9.21], [-2.96, 2.96, 11.29], [-1.48, 7.4, 11.3], [-1.48, 7.4, 13.39], [-2.96, 8.88, 13.39], [-2.96, 5.92, 15.48], [-1.48, 7.4, 15.48], [-1.48, 7.4, 17.57], [-0.0, 5.92, 17.57], [-2.96, 5.92, 19.67], [-1.47, 7.39, 19.65], [-1.47, 7.39, 21.76], [-2.94, 5.9, 21.76], [-2.98, 5.92, 23.89], [-1.5, 7.36, 23.82], [2.96, 5.92, 7.1], [-10.36, 7.4, 7.09], [-10.36, 7.4, 9.19], [2.96, 5.92, 9.21], [-8.88, 8.88, 11.29], [-10.36, 7.4, 11.3], [-10.36, 7.4, 13.39], [0.0, 2.96, 13.39], [0.0, 0.0, 15.48], [-10.36, 7.4, 15.48], [-10.36, 7.4, 17.57], [-8.88, 5.92, 17.57], [-0.0, 0.0, 19.68], [-10.36, 7.4, 19.67], [-10.35, 7.39, 21.78], [-8.86, 11.82, 21.78], [-0.04, 0.07, 23.98], [-10.29, 7.39, 23.79], [-0.0, 2.96, 7.1], [1.48, 4.44, 7.09], [1.48, 4.44, 9.19], [-0.0, 2.96, 9.21], [2.96, 5.92, 11.29], [1.48, 4.44, 11.3], [1.48, 4.44, 13.39], [0.0, 5.92, 13.39], [0.0, 2.96, 15.48], [1.48, 4.44, 15.48], [1.48, 4.44, 17.57], [-8.88, 8.88, 17.57], [0.01, 2.96, 19.68], [1.48, 4.44, 19.66], [1.48, 4.44, 21.79], [-0.01, 2.97, 21.78], [0.05, 2.9, 23.99], [1.48, 4.44, 23.87], [-0.0, 5.92, 7.1], [-1.48, 1.48, 7.09], [-1.48, 1.48, 9.19], [-0.0, 5.92, 9.21], [-0.0, 2.96, 11.29], [-1.48, 1.48, 11.3], [-1.48, 1.48, 13.39], [-2.96, 2.96, 13.39], [0.0, 5.92, 15.48], [-1.48, 1.48, 15.48], [-1.48, 1.48, 17.57], [2.96, 5.92, 17.57], [0.0, 5.91, 19.67], [-1.48, 1.48, 19.67], [-1.48, 1.49, 21.78], [-0.02, 5.88, 21.76], [0.01, 5.92, 23.84], [-1.54, 1.49, 23.8], [-5.74, 9.71, 46.58], [-7.07, 7.06, 46.58], [-8.38, 9.37, 46.67], [-9.11, 7.91, 44.47], [-7.65, 10.83, 44.47], [-7.88, 5.43, 44.53], [-5.66, 9.87, 42.25], [-7.14, 6.91, 42.25], [-8.38, 9.37, 42.25], [-9.12, 7.89, 40.03], [-7.64, 10.85, 40.03], [-7.88, 5.43, 40.03], [-5.66, 9.87, 37.8], [-7.14, 6.91, 37.8], [-8.38, 9.37, 37.8], [-9.12, 7.89, 35.58], [-7.64, 10.85, 35.58], [-7.88, 5.43, 35.58], [-5.66, 9.87, 33.35], [-7.14, 6.91, 33.35], [-8.38, 9.37, 33.35], [-9.15, 7.91, 31.11], [-7.65, 10.86, 31.15], [-7.89, 5.44, 31.19], [-5.71, 9.96, 28.95], [-7.12, 6.93, 29.01], [-8.36, 9.38, 28.82], [-9.27, 7.57, 27.08], [-7.49, 10.7, 26.38], [-7.81, 5.45, 26.81], [2.15, 5.77, 46.58], [0.82, 3.11, 46.58], [-0.49, 5.43, 46.67], [-1.22, 3.97, 44.47], [0.24, 6.89, 44.47], [0.01, 1.48, 44.53], [2.23, 5.92, 42.25], [0.75, 2.96, 42.25], [-0.49, 5.43, 42.25], [-1.23, 3.95, 40.03], [0.25, 6.91, 40.03], [0.01, 1.48, 40.03], [2.23, 5.92, 37.8], [0.75, 2.96, 37.8], [-0.49, 5.43, 37.8], [-1.23, 3.95, 35.58], [0.25, 6.91, 35.58], [0.01, 1.48, 35.58], [2.23, 5.92, 33.35], [0.75, 2.96, 33.35], [-0.49, 5.43, 33.35], [-1.21, 3.94, 31.15], [0.29, 6.89, 31.11], [0.01, 1.48, 31.15], [2.35, 5.9, 28.85], [0.63, 2.98, 28.85], [-0.5, 5.42, 28.82], [-1.37, 4.1, 26.38], [-2.55, 1.3, 27.08], [0.01, 1.48, 26.69], [-1.8, 7.74, 46.58], [-3.12, 5.08, 46.58], [-4.44, 7.4, 46.67], [-5.16, 5.94, 44.47], [-3.7, 8.86, 44.47], [-3.94, 3.46, 44.53], [-1.72, 7.89, 42.25], [-3.2, 4.94, 42.25], [-4.43, 7.4, 42.25], [-5.17, 5.92, 40.03], [-3.69, 8.88, 40.03], [-3.94, 3.46, 40.03], [-1.72, 7.89, 37.8], [-3.2, 4.94, 37.8], [-4.43, 7.4, 37.8], [-5.17, 5.92, 35.58], [-3.69, 8.88, 35.58], [-3.94, 3.46, 35.58], [-1.72, 7.89, 33.35], [-3.2, 4.94, 33.35], [-4.43, 7.4, 33.35], [-5.16, 5.89, 31.16], [-3.7, 8.92, 31.16], [-3.92, 3.44, 31.19], [-1.73, 7.87, 29.01], [-3.15, 4.84, 28.95], [-4.43, 7.4, 28.98], [-5.19, 5.79, 27.01], [-3.65, 9.02, 27.03], [-4.0, 3.43, 26.82]], "relaxed_positions_A": [[-8.88, 5.92, 7.1], [-7.4, 7.4, 7.09], [-7.4, 7.4, 9.19], [-8.88, 5.92, 9.21], [-5.92, 8.88, 11.29], [-7.4, 7.4, 11.3], [-7.4, 7.4, 13.39], [-8.88, 8.88, 13.39], [-8.88, 5.92, 15.48], [-7.4, 7.4, 15.48], [-7.4, 7.4, 17.57], [-5.92, 5.92, 17.57], [-8.87, 5.92, 19.67], [-7.4, 7.4, 19.67], [-7.4, 7.4, 21.78], [-8.89, 5.9, 21.78], [-8.81, 5.95, 23.97], [-7.38, 7.44, 23.84], [-8.88, 8.88, 7.1], [-7.4, 10.36, 7.09], [-7.4, 10.36, 9.19], [-8.88, 8.88, 9.21], [-8.88, 5.92, 11.29], [-7.4, 10.36, 11.3], [-7.4, 10.36, 13.39], [2.96, 5.92, 13.39], [-8.88, 8.88, 15.48], [-7.4, 10.36, 15.48], [-7.4, 10.36, 17.57], [-5.92, 8.88, 17.57], [-8.88, 8.88, 19.67], [-7.4, 10.36, 19.66], [-7.39, 10.38, 21.72], [-8.85, 8.91, 21.77], [-8.89, 8.88, 23.84], [-7.44, 10.36, 24.33], [-2.96, 8.88, 7.1], [-4.44, 4.44, 7.09], [-4.44, 4.44, 9.19], [-2.96, 8.88, 9.21], [-2.96, 5.92, 11.29], [-4.44, 4.44, 11.3], [-4.44, 4.44, 13.39], [-5.92, 5.92, 13.39], [-2.96, 8.88, 15.48], [-4.44, 4.44, 15.48], [-4.44, 4.44, 17.57], [-2.96, 2.96, 17.57], [-2.96, 8.88, 19.67], [-4.44, 4.44, 19.67], [-4.43, 4.44, 21.76], [-2.96, 8.86, 21.75], [-5.89, 2.97, 23.85], [-4.44, 4.47, 23.79], [-5.92, 5.92, 7.1], [-4.44, 7.4, 7.09], [-4.44, 7.4, 9.19], [-5.92, 5.92, 9.21], [-2.96, 8.88, 11.29], [-4.44, 7.4, 11.3], [-4.44, 7.4, 13.39], [-5.92, 8.88, 13.39], [-5.92, 5.92, 15.48], [-4.44, 7.4, 15.48], [-4.44, 7.4, 17.57], [-2.96, 5.92, 17.57], [-5.92, 5.92, 19.67], [-4.44, 7.4, 19.67], [-4.44, 7.4, 21.78], [-5.91, 5.94, 21.75], [-5.95, 5.9, 23.85], [-4.44, 7.4, 23.97], [-5.92, 8.88, 7.1], [-7.4, 4.44, 7.09], [-7.4, 4.44, 9.19], [-5.92, 8.88, 9.21], [-5.92, 5.92, 11.29], [-7.4, 4.44, 11.3], [-7.4, 4.44, 13.39], [-8.88, 5.92, 13.39], [-5.92, 8.88, 15.48], [-7.4, 4.44, 15.48], [-7.4, 4.44, 17.57], [-2.96, 8.88, 17.57], [-5.92, 8.88, 19.67], [-7.4, 4.44, 19.67], [-7.4, 4.44, 21.76], [-5.94, 8.9, 21.78], [-5.89, 8.87, 23.91], [-7.4, 4.41, 23.79], [-2.96, 2.96, 7.1], [-1.48, 4.44, 7.09], [-1.48, 4.44, 9.19], [-2.96, 2.96, 9.21], [-0.0, 5.92, 11.29], [-1.48, 4.44, 11.3], [-1.48, 4.44, 13.39], [-2.96, 5.92, 13.39], [-2.96, 2.96, 15.48], [-1.48, 4.44, 15.48], [-1.48, 4.44, 17.57], [0.0, 2.96, 17.57], [-2.96, 2.95, 19.67], [-1.48, 4.43, 19.66], [-1.48, 4.42, 21.72], [-2.94, 2.97, 21.78], [-3.03, 2.93, 23.97], [-1.44, 4.44, 24.32], [-2.96, 5.92, 7.1], [-1.48, 7.4, 7.09], [-1.48, 7.4, 9.19], [-2.96, 5.92, 9.21], [-2.96, 2.96, 11.29], [-1.48, 7.4, 11.3], [-1.48, 7.4, 13.39], [-2.96, 8.88, 13.39], [-2.96, 5.92, 15.48], [-1.48, 7.4, 15.48], [-1.48, 7.4, 17.57], [0.0, 5.92, 17.57], [-2.96, 5.92, 19.67], [-1.47, 7.39, 19.67], [-1.48, 7.39, 21.78], [-2.94, 5.9, 21.78], [-2.98, 5.92, 23.91], [-1.5, 7.35, 23.84], [2.96, 5.92, 7.1], [-10.36, 7.4, 7.09], [-10.36, 7.4, 9.19], [2.96, 5.92, 9.21], [-8.88, 8.88, 11.29], [-10.36, 7.4, 11.3], [-10.36, 7.4, 13.39], [0.0, 2.96, 13.39], [0.0, 0.0, 15.48], [-10.36, 7.4, 15.48], [-10.36, 7.4, 17.57], [-8.88, 5.92, 17.57], [-0.0, 0.0, 19.68], [-10.36, 7.4, 19.68], [-10.35, 7.39, 21.79], [-8.86, 11.82, 21.8], [-0.05, 0.06, 23.97], [-10.3, 7.39, 23.83], [-0.0, 2.96, 7.1], [1.48, 4.44, 7.09], [1.48, 4.44, 9.19], [-0.0, 2.96, 9.21], [2.96, 5.92, 11.29], [1.48, 4.44, 11.3], [1.48, 4.44, 13.39], [0.0, 5.92, 13.39], [0.0, 2.96, 15.48], [1.48, 4.44, 15.48], [1.48, 4.44, 17.57], [-8.88, 8.88, 17.57], [0.0, 2.96, 19.68], [1.48, 4.44, 19.68], [1.48, 4.44, 21.8], [-0.01, 2.97, 21.8], [0.05, 2.9, 23.97], [1.48, 4.44, 23.88], [-0.0, 5.92, 7.1], [-1.48, 1.48, 7.09], [-1.48, 1.48, 9.19], [-0.0, 5.92, 9.21], [-0.0, 2.96, 11.29], [-1.48, 1.48, 11.3], [-1.48, 1.48, 13.39], [-2.96, 2.96, 13.39], [0.0, 5.92, 15.48], [-1.48, 1.48, 15.48], [-1.48, 1.48, 17.57], [2.96, 5.92, 17.57], [0.0, 5.91, 19.67], [-1.48, 1.48, 19.68], [-1.48, 1.49, 21.79], [-0.02, 5.88, 21.77], [0.01, 5.92, 23.84], [-1.53, 1.49, 23.83], [-5.74, 9.71, 46.66], [-7.07, 7.06, 46.66], [-8.38, 9.37, 46.75], [-9.11, 7.91, 44.56], [-7.65, 10.83, 44.56], [-7.88, 5.43, 44.61], [-5.66, 9.87, 42.33], [-7.14, 6.91, 42.33], [-8.38, 9.37, 42.33], [-9.12, 7.89, 40.11], [-7.64, 10.85, 40.11], [-7.88, 5.43, 40.11], [-5.66, 9.87, 37.88], [-7.14, 6.91, 37.88], [-8.38, 9.37, 37.88], [-9.12, 7.89, 35.66], [-7.64, 10.85, 35.66], [-7.88, 5.43, 35.66], [-5.66, 9.87, 33.43], [-7.14, 6.91, 33.43], [-8.38, 9.37, 33.43], [-9.15, 7.9, 31.18], [-7.65, 10.86, 31.21], [-7.9, 5.44, 31.26], [-5.71, 9.95, 29.0], [-7.13, 6.93, 29.06], [-8.37, 9.39, 28.87], [-9.27, 7.59, 27.09], [-7.5, 10.76, 26.39], [-7.81, 5.45, 26.85], [2.15, 5.77, 46.66], [0.82, 3.11, 46.66], [-0.49, 5.43, 46.75], [-1.22, 3.97, 44.56], [0.24, 6.89, 44.56], [0.01, 1.48, 44.61], [2.23, 5.92, 42.33], [0.75, 2.96, 42.33], [-0.49, 5.43, 42.33], [-1.23, 3.95, 40.11], [0.25, 6.91, 40.11], [0.01, 1.48, 40.11], [2.23, 5.92, 37.88], [0.75, 2.96, 37.88], [-0.49, 5.43, 37.88], [-1.23, 3.95, 35.66], [0.25, 6.91, 35.66], [0.01, 1.48, 35.66], [2.23, 5.92, 33.43], [0.75, 2.96, 33.43], [-0.49, 5.43, 33.43], [-1.21, 3.94, 31.21], [0.29, 6.9, 31.18], [0.01, 1.48, 31.22], [2.33, 5.9, 28.91], [0.64, 2.98, 28.91], [-0.49, 5.42, 28.86], [-1.36, 4.04, 26.39], [-2.55, 1.3, 27.09], [0.01, 1.48, 26.76], [-1.8, 7.74, 46.66], [-3.12, 5.08, 46.66], [-4.43, 7.4, 46.75], [-5.16, 5.94, 44.56], [-3.7, 8.86, 44.56], [-3.94, 3.46, 44.61], [-1.72, 7.89, 42.33], [-3.2, 4.94, 42.33], [-4.43, 7.4, 42.33], [-5.17, 5.92, 40.11], [-3.69, 8.88, 40.11], [-3.94, 3.46, 40.11], [-1.72, 7.89, 37.88], [-3.2, 4.94, 37.88], [-4.43, 7.4, 37.88], [-5.17, 5.92, 35.66], [-3.69, 8.88, 35.66], [-3.94, 3.46, 35.66], [-1.72, 7.89, 33.43], [-3.2, 4.94, 33.43], [-4.43, 7.4, 33.43], [-5.17, 5.89, 31.23], [-3.7, 8.91, 31.23], [-3.93, 3.44, 31.26], [-1.73, 7.87, 29.06], [-3.15, 4.85, 29.0], [-4.43, 7.4, 29.02], [-5.19, 5.79, 27.02], [-3.67, 9.01, 27.02], [-4.01, 3.43, 26.86]], "largest_force_eV_per_A": 0.011}, "run_times": ["structure search with the learned potential PET-MAD and D3 (270 atoms): 221 s on 16 vCPUs (Intel Xeon).", "r²SCAN+rVV10 potentials and edges of a bulk crystal in our DFT code, 2 runs (2 to 3 atoms): 5 to 6 s each on 16 vCPUs (AMD EPYC, Intel Xeon).", "HSE06 band edges of a bulk crystal in our DFT code, 2 runs (2 to 3 atoms): 4 to 7 s each on 16 vCPUs (AMD EPYC).", "r²SCAN+rVV10 relaxation of a slab in our DFT code, 3 runs (90 to 270 atoms): 59 to 1,216 s each on 16 vCPUs (AMD EPYC).", "r²SCAN+rVV10 single point of a slab in our DFT code, 3 runs (90 to 270 atoms): 62 to 260 s each on 16 vCPUs (AMD EPYC)."]}